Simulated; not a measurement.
{"material": "amorphous As₄₅Te₅₅", "family": "chalcogenide glasses", "design": {"Ge": 0, "As": 45, "Sb": 0, "Si": 0, "Ga": 0, "chalcogens": {"Te": 100}}, "nominal_atomic_percent": {"As": 45, "Te": 55.0}, "method": "One small cell of this glass, which a learned potential quenched from the melt. r²SCAN-D3 in the DFT code relaxed the atoms without spin, in a cell whose volume the potential had set, and HSE06 was run on the result. A gap lies between a cell's highest filled and lowest empty levels at Γ. The gap without tail states leaves about four orbitals per hundred atoms out of each band. The formation energy is from the elements' crystals, with no correction. The quench is many orders of magnitude faster than any real melt's, and the glass has no hydrogen or pores, so a deposited film may be denser or lighter. This composition may crystallise or unmix when it is really melted. In tests r²SCAN-D3 lowered the potential's resting cells by 20 to 75 meV/atom, so the potential's structures are approximate.", "check_against_measurements": "None of these values has been checked against measurements.", "atoms_in_the_cell": {"As": 36, "Te": 44}, "shows_crystalline_order": false, "formation_energy_ev_per_atom": 0.108, "r2scan_gap_ev": 0.424, "r2scan_gap_without_tail_states_ev": 0.926, "hse06_gap_ev": 0.641, "hse06_gap_without_tail_states_ev": 1.243, "relaxation": {"converged": true, "steps": 12, "energy_change_ev": -2.634, "largest_force_left_ev_per_angstrom": 0.051}, "structure_from_the_learned_potential": {"cubic_cell_side_angstrom": 13.676, "positions_angstrom": {"As": [[10.796, 4.995, 10.748], [4.458, 9.393, 2.679], [11.988, 11.536, 7.189], [6.051, 8.467, 4.391], [9.122, 5.944, 4.207], [6.139, 2.271, 9.128], [1.16, 2.679, 7.36], [0.501, 5.228, 13.053], [13.255, 7.764, 5.944], [6.114, 13.24, 11.707], [7.063, 1.82, 0.797], [2.552, 4.011, 0.064], [9.933, 10.264, 0.612], [13.011, 1.945, 10.487], [6.532, 3.158, 6.832], [11.635, 3.142, 12.2], [11.582, 12.192, 10.349], [13.654, 0.671, 12.554], [11.09, 0.76, 9.379], [8.039, 9.689, 3.534], [12.99, 13.418, 3.922], [4.029, 0.973, 8.994], [3.278, 6.975, 5.457], [5.471, 12.46, 9.453], [12.225, 0.339, 7.142], [8.565, 8.356, 1.483], [9.206, 9.844, 8.705], [3.209, 5.709, 1.776], [8.731, 3.925, 9.799], [0.787, 0.326, 8.195], [4.193, 0.414, 6.554], [2.624, 8.47, 12.875], [11.562, 12.983, 12.715], [9.21, 11.464, 10.586], [8.152, 6.137, 8.827], [9.375, 9.437, 12.031]], "Te": [[13.537, 10.152, 12.268], [10.659, 13.419, 2.622], [7.513, 0.128, 8.485], [4.741, 7.177, 0.212], [11.251, 6.716, 7.362], [3.227, 8.028, 7.923], [9.786, 1.255, 12.25], [3.921, 0.92, 12.377], [1.586, 2.503, 2.002], [8.983, 3.513, 1.455], [8.07, 12.056, 0.974], [12.597, 4.737, 8.85], [1.865, 12.648, 11.785], [7.037, 0.348, 4.289], [12.141, 3.444, 4.662], [2.088, 12.525, 6.472], [5.753, 10.811, 6.061], [10.595, 6.874, 2.21], [6.63, 9.326, 8.643], [5.831, 10.926, 12.946], [1.01, 5.564, 5.499], [9.397, 11.59, 6.733], [5.495, 2.166, 2.912], [6.643, 5.985, 3.297], [9.169, 3.294, 7.251], [12.597, 3.289, 1.939], [12.643, 10.928, 4.691], [5.928, 5.619, 7.479], [5.912, 3.449, 12.736], [11.631, 8.15, 11.624], [13.473, 10.29, 1.434], [1.933, 6.493, 11.251], [0.63, 8.879, 8.1], [8.068, 5.271, 13.0], [0.888, 12.81, 1.873], [3.084, 2.553, 5.526], [0.823, 6.82, 1.465], [2.693, 3.46, 9.302], [6.942, 7.268, 10.88], [2.282, 8.993, 4.093], [4.775, 11.877, 3.6], [9.705, 1.729, 4.382], [9.264, 8.289, 5.436], [3.898, 9.839, 10.989]]}}, "structure_relaxed_by_dft": {"cubic_cell_side_angstrom": 13.676, "positions_angstrom": {"As": [[10.684, 5.041, 10.646], [4.553, 9.402, 2.355], [12.089, 11.409, 7.169], [6.079, 8.604, 4.186], [8.955, 6.001, 4.317], [6.07, 2.363, 9.244], [1.126, 2.707, 7.337], [0.281, 5.12, 13.046], [13.389, 7.887, 6.08], [6.067, 12.915, 11.839], [7.096, 1.934, 0.899], [2.392, 3.898, 13.571], [10.086, 10.39, 0.68], [12.868, 2.002, 10.369], [6.656, 2.951, 6.875], [11.438, 3.116, 12.054], [11.726, 12.137, 10.532], [13.66, 0.906, 12.451], [11.079, 0.559, 9.37], [8.158, 9.848, 3.651], [13.217, 13.447, 4.075], [3.979, 1.092, 9.028], [3.363, 6.577, 5.206], [5.424, 12.35, 9.486], [12.278, 0.183, 7.187], [8.717, 8.524, 1.622], [9.211, 9.98, 8.864], [3.079, 5.585, 1.61], [8.629, 4.084, 9.707], [0.859, 0.336, 8.138], [4.24, 0.509, 6.588], [2.452, 8.41, 12.756], [11.64, 13.162, 12.798], [9.379, 11.427, 10.846], [8.13, 6.303, 8.736], [9.464, 9.366, 12.23]], "Te": [[13.458, 10.26, 12.504], [10.611, 13.205, 3.53], [7.467, 0.179, 8.714], [4.637, 7.26, 0.217], [11.376, 6.931, 7.432], [3.582, 7.406, 7.667], [9.63, 1.201, 12.194], [3.926, 0.421, 12.76], [1.657, 2.667, 2.152], [9.063, 3.591, 1.558], [7.949, 11.86, 0.972], [12.5, 4.701, 8.74], [1.754, 12.668, 11.656], [6.614, 0.192, 3.938], [11.955, 3.673, 4.367], [2.184, 12.567, 6.424], [5.483, 10.99, 6.114], [10.573, 6.827, 2.377], [6.572, 9.928, 8.896], [5.93, 10.57, 12.975], [0.905, 5.611, 5.51], [9.499, 11.653, 6.88], [5.546, 2.528, 2.966], [6.677, 6.248, 3.002], [9.267, 2.951, 7.412], [12.573, 2.986, 1.733], [12.758, 10.909, 4.604], [6.477, 5.573, 6.817], [6.07, 3.439, 12.714], [11.771, 8.125, 11.872], [0.549, 10.214, 1.555], [1.479, 6.566, 11.169], [1.287, 8.923, 7.942], [7.919, 5.531, 12.777], [0.889, 12.974, 1.845], [3.063, 2.622, 5.586], [0.658, 6.645, 1.507], [2.633, 3.332, 9.369], [6.694, 7.126, 10.806], [2.483, 8.66, 3.795], [4.481, 12.032, 3.659], [9.52, 2.055, 3.978], [9.074, 8.319, 5.581], [3.595, 9.874, 10.926]]}}, "run_times": ["a learned potential's quench at 0.5 K/ps in LAMMPS, 4 melts to a run, 4 runs (400 atoms): 4,947 to 4,981 s each on 4 vCPUs (Intel Xeon).", "a learned potential's quench of 6 small cells in LAMMPS (80 atoms): 234 s on 4 vCPUs (AMD EPYC).", "r²SCAN-D3 relaxation, 6 runs (80 atoms): 118 to 449 s each on 16 vCPUs (AMD EPYC, Intel Xeon).", "r²SCAN-D3 single point, 6 runs (80 atoms): 11 to 20 s each on 16 vCPUs (AMD EPYC, Intel Xeon).", "HSE06 single point, 6 runs (80 atoms): 24 to 90 s each on 16 vCPUs (AMD EPYC, Intel Xeon)."]}